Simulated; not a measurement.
{"formula": "RbKH2Br4", "space_group": "I422", "property": "effective masses", "method": {"name": "r²SCAN+rVV10 without spin–orbit coupling or phonons, as the bare bands' conductivity masses, averaged over each edge's carriers at 300 K", "program": "The DFT code and BoltzTraP2 26.3.1", "known_error": "In our tests against HSE06 with spin–orbit coupling, r²SCAN's mean masses were 8% off for the electrons of 12 semiconductors and 13% off for the holes of nine, which were mostly too light."}, "notes": ["A carrier's mass is the harmonic mean over directions.", "The distance to the next band is the least at one k-point, among the states within 0.1 eV of the edge.", "The remaining notes are on the crystal's structure and ground state.", "The gap of a halide in r²SCAN+rVV10 is typically 25 to 35% too narrow, by our tests."], "values": {"electron_mass_mₑ": 0.36, "electron_masses_by_direction_mₑ": {"in the ab plane": 0.34, "along c": 0.4}, "electron_density_of_states_mass_mₑ": 0.35, "effective_density_of_conduction_states_at_300_K_per_cm3": 5.3e+18, "conduction_bottom_at": "Γ", "distance_to_the_next_conduction_band_eV": 1.23, "hole_mass_mₑ": 1.3, "hole_masses_by_direction_mₑ": {"in the ab plane": 0.91, "along c": 15}, "hole_density_of_states_mass_mₑ": 6.3, "effective_density_of_valence_states_at_300_K_per_cm3": 4e+20, "valence_top_at": "Γ", "distance_to_the_next_valence_band_eV": 0.0}, "structure": {"cell": {"a": 7.39, "c": 8.214}, "sites": [["Rb", "2a", 0, 0, 0], ["K", "2b", 0, 0, 0.5], ["H", "4d", 0, 0.5, 0.25], ["Br", "8j", 0.1628, 0.6628, 0.25]], "relaxed_in": "r²SCAN+rVV10", "starting_structure": "a guess, made by putting other elements into another crystal's structure, and relaxing or resizing it with learned potentials"}, "ground_state": {"method": "r²SCAN+rVV10", "program": "dft", "energy_above_hull_meV_per_atom": 3, "magnetic_order": "none"}, "run_times": {"this_property": ["r²SCAN+rVV10 single point with band energies, 2 runs (8 atoms, 45 k-points): 10 s (bands at 36 k-points) and 10 s (bands at 1 k-point) on 4 vCPUs (Intel Xeon).", "r²SCAN+rVV10 single point with band energies, 5 runs (8 atoms, 45 k-points): from 8 s (bands at 183 k-points) to 18 s (bands at 320 k-points) on 16 vCPUs, summing to 62 s.", "BoltzTraP2, band interpolation and Boltzmann transport (8 atoms, 6 bands, 699 irreducible k-points): 24 s on 4 vCPUs (AMD EPYC).", "Together these used 19 vCPU-minutes."]}}